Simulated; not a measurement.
{"film": "amorphous In–Ga–Zn oxide (In:Ga:Zn = 1:1:2)", "defect": "one H in an oxygen vacancy", "series": "Single H atoms in oxygen vacancies in amorphous In–Ga–Zn oxide (In:Ga:Zn = 1:1:2), from site to site", "method": "Plane-wave PAW DFT in our DFT code, at the one k-point (¼, ¼, ¼) and at the film's own fixed lattice. r²SCAN found the structures, with the middle of a smooth cutoff at 330 eV in the searches and then at 540 eV. HSE06, DD-PBE0 and HISS are single points at those structures, at 510 eV. DD-PBE0 has 1/ε∞ = 0.28 of exact exchange, by the film's calculated ε∞, and HISS is a double range-separated hybrid. An even number of electrons was relaxed without spin, and then tested for a lower magnetic state in r²SCAN, but in the hybrids only at saddles with a narrow gap. \"HSE06, relaxed\" is no single point, but has each structure converged again in HSE06. At each charge DFT relaxed starting structures about the site, and for a full shell that stayed there a learned potential proposed more. The lowest form at the site was taken, which needn't be the lowest in the cell. Where hops were searched, it then settled, step by step, into any lower minimum that it reaches with its electrons kept, either over less than 0.2 eV or, if that minimum is no hop away, by a way no higher than its lowest hop. Values are for the settled form unless they say otherwise. Only forms with the H on metal were searched, and a hydroxyl beside trapped electrons may lie lower. Further electrons count as the defect's if a metal within 4.2 Å of the H has a good share of them, so their trap may be a new bond beside it. Some starts at −1 moved metals or an O by 1 to 3 Å to make room for one, and how fast such a form arises is unknown. The learned potential followed up only the first round of those starts, and only where that gave a new or lower form. A hop moves an O or H by over 1.5 Å to another site, or changes what an H is bonded to. It keeps any trapped electrons at every minimum and saddle on its way, and in r²SCAN has a barrier back of at least 0.15 eV. Its barrier is r²SCAN's highest saddle over the start, with no zero-point energy or correction for images. Where it has several, those within 0.1 eV of that one were tested too, and some lower ones, as where its prefactor is large. Its rate adds the waiting time over any of them that lengthens the wait by a quarter or more in some method. An untested one may still be the slowest. A rate is along that one way, and counts no time in any minimum but the start. A hop's end may fall further. A single hop may be undone, so these aren't the activation energies of diffusion. Climbing-image nudged elastic bands (NEBs) ran towards the likeliest neighbouring minima. A saddle was sought at each hump, and any that converged was relaxed down both sides, until saddles, or NEBs with no hump, joined the two ends, or a few rounds had run. The lowest hops found are given, with each sort of end in turn. Rates are from harmonic transition-state theory with quantum modes and no thermal expansion, times Skodje and Truhlar's tunnelling factor for a parabolic barrier. A prefactor is one saddle's rate divided by exp(−barrier/kT), so it includes the zero-point energy, which the barrier leaves out. Every method's rate has r²SCAN's prefactor, in which any other mode within 15 cm⁻¹ of zero counts as 15. The modes are the whole cell's, at the lower cutoff. Structures and charges are r²SCAN's. In, Ga and Zn count as bonded to O within 2.65, 2.35 and 2.5 Å, and to H within 2.45, 2.2 and 2.25. A bond to O is broken or made if it passes that by 0.15 Å on both sides. Coordinates are in Å from the O, the vacant site, the H or the middle of two H.", "film's_making": "The film is modelled by 8 cubic, periodic and stoichiometric cells of 162 atoms, with no surface and no hydrogen of their own. A learned potential cooled each from a melt, at 30 K/ps from 1,900 to 700 K, at no pressure. Most compositions were cooled more slowly, but those like this one then tend to crystallise. r²SCAN relaxed the cells to zero pressure, though a cube keeps a shear stress of about 1 GPa, and aged them: it put a vacancy (neutral, and +2) or a proton at each O, or a hydride beside each metal atom, relaxed, undid that and relaxed again, and kept any form that was over 0.04 eV lower with no O–O or metal–metal bond. A wider search can still find lower ones. A sputtered or ALD film isn't made so, and its structure may differ.", "known_errors": "At 34 sites r²SCAN's search was repeated with twice the effort and another seed. Of their 50 lowest barriers, 37 stayed within 0.05 eV. The rest moved by a median of 24%, and three several-fold, mostly as the defect began in another form. At the full cutoff and with opposite finite differences, 12 hops' r²SCAN prefactors moved by 0.08 of a decade (root mean square; 20%), but the harmonic approximation itself wasn't tested. Converged again in cells eight times as large, in r²SCAN at the lower cutoff, 61 barriers moved by 0.10 eV (root mean square; 12% of their mean), and most where the defect rearranges the film widely. Nine more had saddles whose filled level lay over r²SCAN's conduction edge or within 0.3 eV of it, and at least four of those ionised. Even with their electrons kept at the defect, the nine fell by 25% on average (17% in HSE06 at those structures), and two by over 75%. At the same structures, 31 r²SCAN barriers differed in VASP by 0.05 eV (root mean square; 6%). Against the RPA at the same structures, 36 barriers of defects with H were on average 12% lower in r²SCAN, and 7 to 8% in HSE06 and DD-PBE0, while HISS's scattered by 12%. For 24 of bare vacancies, the root mean square difference was 5% in HSE06 and DD-PBE0, 10% in r²SCAN and 14% in HISS.", "lab_check": "We found no measured barrier or rate that is known to be this defect's, so these values are unchecked. Models of films' anneals and transistors' drift that were built on like calculations have missed their tests against measurements.", "cell": {"atoms": "In18 Ga18 Zn36 O90", "side_Å": 12.61, "film's_density_g/cm³": 5.67}, "site": "cell 3, site 120 (InZn2), an O that was chosen at random, apart from its cell's others", "charges": [{"charge": "+1", "start": {"vacant_O_site_in_the_perfect_film": {"its_metals_(and_how_many_O_each_has)": "Zn at 1.88 Å (4 O), Zn at 1.88 Å (4 O), In at 2.08 Å (5 O)", "Bader_charge_e": -1.27, "electron's_potential_energy_over_the_mean_at_O_eV": 0.44}, "hydrogen_is": "H on metal", "hydrogen": [{"nearest_O_Å": 2.873, "its_metals": "Zn at 1.66 Å (3 O), In at 1.86 Å (4 O)", "Bader_charge_e": -0.41}]}, "search": "64 relaxations at neighbouring places, 50 NEBs and 60 saddles", "ionising": "It can give electrons to the conduction band, as it becomes a hydroxyl. In r²SCAN the lowest such way found has its top 1.66 eV over the start. That is only an upper bound, and has no rate, since the band lies well over its true edge at this k-point.", "hops": [{"hop": "from H on metal to a hydroxyl", "saddles_on_the_way": 3, "H_moves_Å": [2.85], "film's_change": {"furthest_move": "Zn by 2.03 Å", "move_over_0.5_Å": "4 Zn and 3 O", "bonds_broken": "5 Zn–O", "bonds_made": "5 Zn–O"}, "saddle": {"its_unstable_mode_moves_most": "H", "hydrogen": [{"nearest_O_Å": 1.483, "its_metals": "Zn at 1.79 Å (3 O), In at 1.97 Å (4 O)", "Bader_charge_e": -0.06}], "atoms_within_3.5_Å_of_the_moving_H_xyz": "H 0.00 0.00 0.00; O -0.93 -0.85 0.78; Zn 0.66 -0.51 -1.58; In 1.24 1.50 0.33; Ga -2.44 0.16 0.80; O 1.47 -2.16 -0.43; Zn -0.72 -2.68 -0.10; O -1.04 -1.06 -2.40; O -0.31 3.02 -0.07; O 1.37 -1.36 2.41; Zn -0.51 -1.47 2.67; O 1.04 1.86 2.32; O -3.06 0.56 -0.89; O 3.18 0.69 0.01; O -2.29 1.63 1.90; Ga 2.25 -2.39 1.22", "imaginary_wavenumber_cm⁻¹": 993}, "end": {"hydrogen_is": "a hydroxyl", "hydrogen": [{"nearest_O_Å": 0.973, "next_O_Å": 2.08, "between_those_O_Å": 2.71, "nearest_O's_metals": "Ga at 1.86 Å (4 O), Zn at 2.11 Å (5 O), Zn at 2.26 Å (5 O)", "Bader_charge_e": 0.59}], "trapped_electrons": {"of_the_highest_filled_level": "Zn with 2 O has 16% (and gains 0.51 e), Zn with 3 O has 11% (and gains 0.32 e), In with 4 O has 9% (and gains 0.42 e)", "closest_of_those_metals": "Zn–Zn at 2.63 Å, against 3.51 in the perfect film"}}, "end_over_the_start_eV": {"r²SCAN": 0.31, "HSE06": 0.3, "DD-PBE0": 0.35, "HISS": 0.58, "HSE06, relaxed": 0.28}, "barrier_eV": {"r²SCAN": 1.26, "HSE06": 1.36, "DD-PBE0": 1.42, "HISS": 1.65, "HSE06, relaxed": 1.34}, "barrier's_range_across_methods": {"eV": 0.39, "percent_of_their_mean": 28}, "zero-point_change_eV": -0.12, "rates": {"100 °C": {"prefactor_THz": 24000.0, "log10_of_the_rate_per_second": {"r²SCAN": -0.6, "HSE06": -2.0, "DD-PBE0": -2.8, "HISS": -5.9, "HSE06, relaxed": -1.7}, "range_in_decades": 5.3, "H's_rate_over_D's": 2.6}, "250 °C": {"prefactor_THz": 10000.0, "log10_of_the_rate_per_second": {"r²SCAN": 3.9, "HSE06": 2.9, "DD-PBE0": 2.3, "HISS": 0.1, "HSE06, relaxed": 3.1}, "range_in_decades": 3.8, "H's_rate_over_D's": 1.9}, "400 °C": {"prefactor_THz": 6900.0, "log10_of_the_rate_per_second": {"r²SCAN": 6.4, "HSE06": 5.7, "DD-PBE0": 5.2, "HISS": 3.5, "HSE06, relaxed": 5.8}, "range_in_decades": 2.9, "H's_rate_over_D's": 1.7}}, "notes": ["Its prefactor is unusually large, as the modes are much softer at the saddle. The harmonic rate may be too high, or another of its saddles may limit it."]}, {"hop": "from H on metal to a hydroxyl", "saddles_on_the_way": 1, "H_moves_Å": [2.81], "film's_change": {"furthest_move": "In by 0.37 Å"}, "saddle": {"its_unstable_mode_moves_most": "H", "hydrogen": [{"nearest_O_Å": 1.515, "its_metals": "Zn at 1.69 Å (3 O), In at 1.79 Å (4 O)", "Bader_charge_e": -0.08}], "atoms_within_3.5_Å_of_the_moving_H_xyz": "H 0.00 0.00 0.00; O 1.40 0.27 0.51; Zn -1.14 -0.82 -0.94; In -0.74 1.38 0.87; Zn 1.99 0.17 -1.29; O 0.66 -1.19 -2.05; O -0.29 -2.45 0.12; O -2.62 -1.09 1.21; O 0.75 2.96 0.47; O 1.22 1.79 -2.26; Ga 1.08 -2.72 -1.11; Ga 2.64 -0.22 1.81; Ga 0.48 -2.71 1.76; O -0.68 1.39 2.92", "imaginary_wavenumber_cm⁻¹": 935}, "end": {"hydrogen_is": "a hydroxyl", "hydrogen": [{"nearest_O_Å": 0.98, "next_O_Å": 1.83, "between_those_O_Å": 2.8, "nearest_O's_metals": "Ga at 1.95 Å (5 O), Zn at 1.98 Å (4 O), In at 2.49 Å (4 O)", "Bader_charge_e": 0.59}], "trapped_electrons": {"of_the_highest_filled_level": "In with 4 O has 22% (and gains 0.74 e), Zn with 3 O has 19% (and gains 0.42 e)", "closest_of_those_metals": "In–Zn at 2.59 Å, against 3.21 in the perfect film"}}, "end_over_the_start_eV": {"r²SCAN": -0.08, "HSE06": -0.19, "DD-PBE0": -0.18, "HISS": -0.11, "HSE06, relaxed": -0.2}, "barrier_eV": {"r²SCAN": 1.49, "HSE06": 1.53, "DD-PBE0": 1.57, "HISS": 1.69, "HSE06, relaxed": 1.53}, "barrier's_range_across_methods": {"eV": 0.2, "percent_of_their_mean": 13}, "zero-point_change_eV": -0.05, "rates": {"100 °C": {"prefactor_THz": 92.0, "log10_of_the_rate_per_second": {"r²SCAN": -6.2, "HSE06": -6.8, "DD-PBE0": -7.2, "HISS": -8.9, "HSE06, relaxed": -6.8}, "range_in_decades": 2.7, "H's_rate_over_D's": 2.2}, "250 °C": {"prefactor_THz": 55.0, "log10_of_the_rate_per_second": {"r²SCAN": -0.6, "HSE06": -1.0, "DD-PBE0": -1.4, "HISS": -2.6, "HSE06, relaxed": -1.0}, "range_in_decades": 1.9, "H's_rate_over_D's": 1.7}, "400 °C": {"prefactor_THz": 45.0, "log10_of_the_rate_per_second": {"r²SCAN": 2.5, "HSE06": 2.2, "DD-PBE0": 1.9, "HISS": 1.0, "HSE06, relaxed": 2.2}, "range_in_decades": 1.5, "H's_rate_over_D's": 1.6}}}, {"hop": "H moves among the metals", "saddles_on_the_way": 5, "H_moves_Å": [5.26], "film's_change": {"furthest_move": "Zn by 1.70 Å", "move_over_0.5_Å": "7 Zn, 2 In and 4 O", "bonds_broken": "1 In–O and 10 Zn–O", "bonds_made": "2 In–O, 1 Ga–O and 9 Zn–O"}, "saddle": {"its_unstable_mode_moves_most": "O", "hydrogen": [{"nearest_O_Å": 2.359, "its_metals": "Zn at 1.57 Å (3 O), Zn at 2.05 Å (4 O)", "Bader_charge_e": -0.39}], "moving_O's_metals": "Ga at 1.78 Å (4 O), Zn at 1.88 Å (5 O), Zn at 1.93 Å (4 O)", "atoms_within_3.5_Å_of_the_moving_O_xyz": "O 0.00 0.00 0.00; Ga -0.71 1.57 0.45; Zn 0.46 -1.67 0.73; Zn 0.95 -0.19 -1.66; H -0.61 1.09 -2.00; O 1.84 -1.88 -0.82; O -0.99 1.39 2.30; Zn -1.72 0.02 -2.32; O -0.48 -1.65 2.48; O 0.35 3.01 0.19; O -0.90 -2.93 -0.44; O -2.40 2.20 -0.10; O 0.02 -1.22 -3.05; O 1.91 1.33 -2.44", "imaginary_wavenumber_cm⁻¹": 92}, "end": {"hydrogen_is": "H on metal", "hydrogen": [{"nearest_O_Å": 2.429, "its_metals": "Zn at 1.66 Å (4 O), Zn at 1.80 Å (5 O)", "Bader_charge_e": -0.42}]}, "end_over_the_start_eV": {"r²SCAN": 1.79, "HSE06": 2.01, "DD-PBE0": 2.1, "HISS": 2.48, "HSE06, relaxed": 2.01}, "barrier_eV": {"r²SCAN": 2.22, "HSE06": 2.49, "DD-PBE0": 2.59, "HISS": 3.01, "HSE06, relaxed": 2.49}, "barrier's_range_across_methods": {"eV": 0.79, "percent_of_their_mean": 31}, "zero-point_change_eV": -0.14, "rates": {"100 °C": {"prefactor_THz": 19000.0, "log10_of_the_rate_per_second": {"r²SCAN": -13.7, "HSE06": -17.3, "DD-PBE0": -18.7, "HISS": -24.4, "HSE06, relaxed": -17.3}, "range_in_decades": 10.7, "H's_rate_over_D's": 1.0}, "250 °C": {"prefactor_THz": 11000.0, "log10_of_the_rate_per_second": {"r²SCAN": -5.3, "HSE06": -7.9, "DD-PBE0": -8.9, "HISS": -13.0, "HSE06, relaxed": -7.9}, "range_in_decades": 7.6, "H's_rate_over_D's": 1.0}, "400 °C": {"prefactor_THz": 8900.0, "log10_of_the_rate_per_second": {"r²SCAN": -0.7, "HSE06": -2.7, "DD-PBE0": -3.4, "HISS": -6.6, "HSE06, relaxed": -2.7}, "range_in_decades": 5.9, "H's_rate_over_D's": 1.0}}, "notes": ["Its prefactor is unusually large, as the modes are much softer at the saddle. The harmonic rate may be too high, or another of its saddles may limit it."]}], "notes": ["The search ended while the defect was still finding lower forms, so few of this one's hops were tried."]}], "note_on_the_runs": "A run of rough relaxations has up to four, with the time of all and the steps of the longest.", "run_times": ["rough r²SCAN relaxations of a search, in our DFT code, 16 runs (162 atoms): 272 to 615 s each on 8 vCPUs (AMD EPYC, Intel Xeon).", "rough r²SCAN bands, with their saddles and descents, in our DFT code, 50 runs (162 atoms): 132 to 3,012 s each on 8 vCPUs (AMD EPYC, AMD EPYC 9755, Intel Xeon).", "rough r²SCAN relaxations of a search, in our DFT code, 9 runs (162 atoms): 630 to 2,773 s each on 4 vCPUs (AMD EPYC 9755, Intel Xeon).", "r²SCAN saddle search and single point, in our DFT code, 4 runs (162 atoms): 285 to 575 s each on 8 vCPUs (AMD EPYC, AMD EPYC 9755, Intel Xeon).", "single points in HSE06, DD-PBE0, HISS, with the search for lower states, in our DFT code, 5 runs (162 atoms): 37 to 48 s each on one H100.", "HSE06 saddle search and single point, in our DFT code, 2 runs (162 atoms): 28 to 36 s each on one H100.", "r²SCAN relaxation and single point, in our DFT code, 3 runs (162 atoms): 207 to 279 s each on 8 vCPUs (AMD EPYC, AMD EPYC 9755, Intel Xeon).", "HSE06 relaxation and single point, in our DFT code, 2 runs (162 atoms): 24 to 33 s each on one H100.", "the whole cell's rough r²SCAN force constants, by finite differences, in our DFT code, 3 runs (162 atoms): 162 to 192 s each on one H100.", "HSE06 saddle search and single point, in our DFT code (162 atoms): 28 s on one H200.", "single points in HSE06, DD-PBE0, HISS, with the search for lower states, in our DFT code (162 atoms): 49 s on one H200.", "HSE06 relaxation and single point, in our DFT code (162 atoms): 28 s on one H200.", "the whole cell's rough r²SCAN force constants, by finite differences, in our DFT code (162 atoms): 153 s on one H200."]}